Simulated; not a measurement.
{"series": "Adsorption of SiMe3(OMe) on monoclinic HfO₂(-111)", "what_changes": "how the surface is ended", "about": "These values are gathered from the members' own records, and the series may have further members that aren't given here. A pair of members is compared in the methods that have both. The methods disagree on it if two put it in opposite orders, each by more than any stated margin, and it's otherwise too close to tell if one is within that margin. Signs are counted likewise. A percentage is null where the mean size is within the margin. Agreement between methods doesn't show that they're right.", "quantities": [{"quantity": "adsorption energy, in eV", "methods_and_checks": ["Plane-wave PAW DFT, with one adsorbate in a periodic slab's cell. A learned potential proposed the poses, r²SCAN+rVV10 relaxed the best, and the other functionals took its lowest structure, which they relaxed again on metals and left as it was elsewhere, so another form may be lower in them. Each value is for the lowest structure found in which the adsorbate stays whole, counted from the clean slab and the free adsorbate, and is negative for binding. A member that reacted in every start, or in effect in its lowest structure, is missing. Reactions weren't searched for and no barrier was calculated, so a member with no remark on a lower product may be only metastable too. Members can also differ in their cell, as each one's coverage shows, and unlike surfaces in their slab's thickness and in how fully they're ended."], "members": [{"member": "bare monoclinic HfO₂(-111)", "note": "0.8 per nm²; O bonded to the surface's Hf at 2.33 Å; its class is unchecked against measurements", "r²SCAN+rVV10": -1.38, "rev-vdW-DF2": -1.13, "RPBE-D3": -1.09, "HSE06-D3": -1.46, "ωB97M-V": -1.48}, {"member": "fluorinated monoclinic HfO₂(-111), with 18.3 F per nm²", "note": "0.8 per nm²; O bonded to the surface's Hf at 2.15 Å, with 2 Hf–O and 3 Hf–F bonds of the slab opened; counted from a metastable form of the clean slab; its class is unchecked against measurements", "r²SCAN+rVV10": -1.2, "rev-vdW-DF2": -1.09, "RPBE-D3": -1.14, "HSE06-D3": -1.27, "ωB97M-V": -1.34}, {"member": "hydroxylated monoclinic HfO₂(-111), with 2.3 terminal OH and 2.3 bridging OH per nm²", "note": "0.8 per nm²; O bonded to the surface's Hf at 2.32 Å; the search also met a lower product of a reaction, at -1.47 eV in r²SCAN+rVV10; its class is unchecked against measurements", "r²SCAN+rVV10": -1.37, "rev-vdW-DF2": -1.1, "RPBE-D3": -1.07, "HSE06-D3": -1.41, "ωB97M-V": -1.46}], "agreement": {"margin": 0.05, "all methods": {"on_each_member's_sign": {"agree": 3, "disagree": 0}, "on_each_pair's_order": {"agree": 0, "disagree": 1, "too_close_to_tell": 2}}, "rev-vdW-DF2 against r²SCAN+rVV10": {"on_each_member's_sign": {"agree": 3, "disagree": 0}, "on_each_pair's_order": {"agree": 0, "disagree": 0, "too_close_to_tell": 3}, "mean_difference": 0.21, "mean_absolute_difference_as_percent_of_the_mean_size": 15.9, "mean_absolute_difference_in_changes_between_members_as_percent_of_their_mean_size": 88.9}, "RPBE-D3 against r²SCAN+rVV10": {"on_each_member's_sign": {"agree": 3, "disagree": 0}, "on_each_pair's_order": {"agree": 0, "disagree": 1, "too_close_to_tell": 2}, "mean_difference": 0.217, "mean_absolute_difference_as_percent_of_the_mean_size": 16.5, "mean_absolute_difference_in_changes_between_members_as_percent_of_their_mean_size": 133.3}, "HSE06-D3 against r²SCAN+rVV10": {"on_each_member's_sign": {"agree": 3, "disagree": 0}, "on_each_pair's_order": {"agree": 2, "disagree": 0, "too_close_to_tell": 1}, "mean_difference": -0.0633, "mean_absolute_difference_as_percent_of_the_mean_size": 4.8, "mean_absolute_difference_in_changes_between_members_as_percent_of_their_mean_size": 22.2}, "ωB97M-V against r²SCAN+rVV10": {"on_each_member's_sign": {"agree": 3, "disagree": 0}, "on_each_pair's_order": {"agree": 2, "disagree": 0, "too_close_to_tell": 1}, "mean_difference": -0.11, "mean_absolute_difference_as_percent_of_the_mean_size": 8.4, "mean_absolute_difference_in_changes_between_members_as_percent_of_their_mean_size": 27.8}}}]}